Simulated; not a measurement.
{"formula": "Gd2IrO6", "space_group": "P2_12_12_1", "property": "orbital make-up of the electronic states", "method": {"name": "r²SCAN, with Löwdin's projections of the states", "program": "our DFT code", "known_error": "In our tests on 61 crystals, our DFT code and VASP agreed within 0.05 eV on a centre and 1 point on a share nine times in ten, but another choice of orbitals often changes a share by 10 to 60% of itself, and typically moves a centre by 0.1 eV, or by 0.3 for an early metal's d and 0.7 for a metal's p."}, "notes": ["Our DFT code projects the states on free atoms' orbitals, made orthogonal by Löwdin's method, and our own script averages over energy, so counts and shares are approximate.", "A shell's centre is the mean energy of the middle 80% of its filled states, over all its element's atoms, and its marks are the means around their 10% and 90% points. Its count includes its share of the bonds, so a formally empty shell has one too.", "What a shell has below the lowest energy that is counted, as in the 2s bands of N, O and F, is left out, so its count can be short.", "r²SCAN puts Gd's filled 4f states about 3 eV too high, and its empty ones too low.", "Energies are from the valence-band top, and states are counted down to −12 eV. A shell may have gaps between its marks, so its centre is a mean and needn't be a level. Weight in a distant band can pull a mark far out, and the centre too.", "The shares of the highest filled and the lowest empty state are means over any states that are degenerate with them. Those within 0.3 eV can differ, since a flatter band nearby can outweigh that state.", "The rest of the states lies in shells that aren't named, such as most elements' outer s, or in no orbital, as between the atoms. Most metals' empty p shells aren't projected on, so their neighbours' counts and shares take in part of that weight.", "The d shell of Gd is wide enough to take in part of the neighbours' states, so its weight in the filled states can be too high.", "These states are calculated without spin–orbit coupling, which would split Gd 4f and Ir 5d.", "The remaining notes are on the crystal's structure and ground state.", "With spin–orbit coupling a gap in r²SCAN is usually too narrow, so it needn't be nearer the real one than the gap without.", "The magnetic orders were compared without spin–orbit coupling, which is strong on Ir, and can change which is lowest.", "r²SCAN can choose the wrong magnetic order, or give one to a crystal that really has none."], "caution": "The crystal's structure or ground state is in some doubt; see the notes after the results.", "structure": {"cell": {"a": 5.303, "b": 9.189, "c": 9.9}, "sites": [["Gd", "4a", 0.0232, 0.1022, 0.4652], ["Gd", "4a", 0.0379, 0.2183, 0.8689], ["Ir", "4a", 0.0447, 0.4962, 0.3534], ["O", "4a", 0.0703, 0.8477, 0.0232], ["O", "4a", 0.1597, 0.941, 0.2928], ["O", "4a", 0.1763, 0.6338, 0.8185], ["O", "4a", 0.1846, 0.6404, 0.2374], ["O", "4a", 0.2303, 0.1122, 0.0705], ["O", "4a", 0.2499, 0.589, 0.4956]], "relaxed_in": "r²SCAN", "starting_structure": "a guess, made by putting other elements into another crystal's structure, and relaxing or resizing it with learned potentials"}, "values": {"filled_shells": {"Gd 5d": {"electrons_per_atom": 1.1, "centre_eV": -3.28, "lower_mark_eV": -6.0, "upper_mark_eV": -1.1}, "Gd 4f": {"electrons_per_atom": 7.1, "centre_eV": -2.82, "lower_mark_eV": -3.2, "upper_mark_eV": -2.2}, "Ir 5d": {"electrons_per_atom": 6.0, "centre_eV": -4.93, "lower_mark_eV": -6.4, "upper_mark_eV": -0.2}, "O 2p": {"electrons_per_atom": 4.8, "centre_eV": -2.78, "lower_mark_eV": -5.8, "upper_mark_eV": -0.9}}, "shares_within_0.3_eV_of_the_valence_band_top_percent": {"O 2p": 57, "Ir 5d": 35, "Gd 5d": 4, "Gd 4f": 1, "the rest": 3}, "shares_within_0.3_eV_of_the_conduction_band_bottom_percent": {"Ir 5d": 49, "O 2p": 43, "Gd 5d": 5, "Gd 4f": 1, "the rest": 3}, "shares_of_the_highest_filled_state_percent": {"O 2p": 60, "Ir 5d": 34, "Gd 5d": 2, "Gd 4f": 2, "the rest": 3}, "shares_of_the_lowest_empty_state_percent": {"Ir 5d": 52, "O 2p": 39, "Gd 5d": 6, "Gd 4f": 1, "the rest": 3}}, "ground_state": {"method": "r²SCAN", "program": "our DFT code", "energy_above_hull_meV_per_atom": 0, "magnetic_order": "antiferromagnetic"}, "notes_on_the_results": {"notes": ["The remaining notes are on the crystal's structure and ground state.", "The ground state's band edges weren't searched for again with spin–orbit coupling, so its gap with that may be too wide.", "Without a U, the gap in r²SCAN of a compound with moments on an open d shell can be several times too narrow."]}, "run_times": {"this_property": ["Our DFT code, r²SCAN single point with density of states (72 atoms, 3×3×3 k-mesh, 6×6×6 k-mesh for the density of states, spin-polarised): 38 min on 16 vCPUs (AMD EPYC)."]}}